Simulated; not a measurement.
{"material": "R-3 CaSnF₆(01-12) on Cm InGa₃N₄(010) [wurtzite (11-20)]", "family": "junctions of semiconductors and insulators", "design": {"substrate": "InGa3N4", "film": "CaSnF6", "fit": 1}, "method": "One abrupt interface between two stoichiometric slabs in vacuum, at 0 K, with the film strained to the substrate. Indices are on the axes of each space group's standard setting. Each crystal was relaxed beforehand in r²SCAN+rVV10 in VASP. The learned potential PET-MAD ranked its faces and endings, and with D3 chose the arrangement, and but for magnetic metals and some other magnets set the film's thinning and inner displacements and each slab's far face, which DFT holds as they are. r²SCAN+rVV10 in our DFT code (PAW, 480 eV, dipole correction) relaxed up to 6 Å on each side of the interface, and the same atoms of each slab alone, for up to three pairs of endings. The values are those of the pair with the highest work of separation less the cost of its two cuts, which is the potential's less what the bare slabs gain in DFT. Band edges are those of the unstrained bulk crystals in HSE06, plus any spin–orbit shift from r²SCAN in VASP, lined up by the atoms' potentials in each slab's middle, and followed to the interface along any field there.", "check_against_measurements": {"summary": "The valence offsets were compared with published measurements on 103 pairs, whatever face was measured, and the conduction offsets on 40, many of them derived from measured gaps. They were 0.91 and 0.93 eV off (root mean square). Half of the valence offsets were within 0.38 eV, but 19 missed by over 1 eV, and the worst by 3.9 eV. Sorted afterwards, those with a face that is said to be made neutral by a partly filled plane, or with a warning of a field, did no better than predicting no change, and those with a gap of over 6 eV were about 1.2 eV off. The work and the dipole are unchecked. About a fifth of the library was added after this comparison: most of its magnets, ordered alloys and semimetals, every crystal of over 24 atoms, and those with Pr, Nd or a noble gas.", "properties": {"valence offset": {"bar": "missed, with a mean error in a change of 0.92 eV, against a bar of 0.35 and 1.76 for predicting no change", "least_change_taken_as_resolved": "0.95 eV"}, "conduction offset": {"bar": "missed, with a mean error in a change of 0.70 eV, against a bar of 0.35 and 1.42 for predicting no change", "least_change_taken_as_resolved": "0.95 eV"}}}, "known_limit": "Our DFT code often warns that a k-mesh, which is shifted off Γ, lacks the crystal's symmetry. For 107 bulk crystals with that warning, the HSE06 gaps were within 0.1 eV of VASP's. Its effect on the slabs is untested.", "warnings": ["InGa₃N₄ is a small ordered cell, which stands for a crystal whose mixed atoms are usually disordered. Its gap and band edges may differ from a random one's by a few tenths of an eV.", "Nothing tests how far the two crystals would react in time, or whether this interface could be grown. Other faces, endings or oxygen contents can give very different values."], "caution": "Some of these results are doubtful; see the notes after them.", "substrate": {"formula": "InGa3N4", "space_group": "Cm", "lattice_lengths_A": [12.058, 3.263, 5.677], "face": "(010)", "cells_in_the_ending": 1, "outer_planes_before_relaxing": "InGa₃N₄, InGa₃N₄ at 1.6 Å", "on_the_relaxed_bare_face": "each element's outermost atom lies at a depth of 0.0 Å for N, 0.1 Å for In and 0.4 Å for Ga", "hse06_gap_eV": 2.19, "r2scan_rvv10_gap_without_spin_orbit_coupling_eV": 1.36, "spin_orbit_coupling_included": true, "bare_ionisation_energy_eV": 6.17, "bare_electron_affinity_eV": 3.99}, "film": {"formula": "CaSnF6", "space_group": "R-3", "lattice_lengths_A": [5.176, 5.176, 15.222], "face": "(01-12)", "cells_in_the_ending": 1, "outer_planes_before_relaxing": "F, F₂ at 1.2 Å, CaSn at 1.8 Å, F₂ at 2.4 Å (the cut goes through a plane of F₂, and leaves it partly filled, with F)", "on_the_relaxed_bare_face": "each element's outermost atom lies at a depth of 0.0 Å for F, 1.3 Å for Ca and 1.4 Å for Sn", "note": "The lattice lengths are the unstrained crystal's, and the bare levels the strained film's.", "hse06_gap_eV": 7.97, "r2scan_rvv10_gap_without_spin_orbit_coupling_eV": 6.47, "spin_orbit_coupling_included": true, "bare_ionisation_energy_eV": 10.82, "bare_electron_affinity_eV": 2.85}, "fit": "2 cells of CaSnF₆(01-12) on 1 of InGa₃N₄(010), with [01-1-1] along [001], in 60.5 Å² and 192 atoms; the film is strained by +3.0% and −3.6% in the plane and +0.6% along its normal", "values": {"valence_offset_eV": -4.29, "conduction_offset_eV": 1.49, "work_of_separation_J_per_m2": 1.6, "shortest_distance_across_A": 1.94, "interface_dipole_eV": 0.35, "alignment": "straddling (type I), with the lower conduction edge in InGa₃N₄ and the higher valence edge in InGa₃N₄"}, "standard_errors": {}, "definitions": {"valence_offset_eV": "The film's valence edge less the substrate's.", "conduction_offset_eV": "The film's conduction edge less the substrate's.", "work_of_separation_J_per_m2": "The energy to part the interface into two relaxed slabs, with the film still strained.", "shortest_distance_across_A": "The shortest distance between an atom of the substrate and one of the film.", "interface_dipole_eV": "How far joining raises the film's levels against the substrate's, from where a common vacuum level puts them."}, "search": ["the learned potential PET-MAD, with D3's dispersion, relaxed 32 placings, and has a work of separation of 1.52 J/m² for this one", "InGa₃N₄ ends, before relaxing and in one cell of its face, in InGa₃N₄, InGa₃N₄ at 1.6 Å", "CaSnF₆ ends, before relaxing and in one cell of its face, in F, F₂ at 1.2 Å, CaSn at 1.8 Å, F₂ at 2.4 Å (the cut goes through a plane of F₂, and leaves it partly filled, with F)", "InGa₃N₄'s indices are on its ordered cell's axes, and its (010) is the (11-20) face of its parent wurtzite"], "other_endings": [], "bonding": "shortest distance across 1.94 Å (F–Ga, the film's atom first); contacts within 1.17 times their covalent radii and 0.7 Å of both atoms' shortest: F–Ga 5.0 per nm² at 1.94–1.95 Å, Sn–N 3.3 per nm² at 2.08–2.13 Å, F–In 1.7 per nm² at 2.10 Å, Ca–N 3.3 per nm² at 2.53–2.63 Å", "structure": {"cell_A": [[5.677, 0.0, 0.0], [0.051, 10.665, 0.0], [0.0, 0.0, 56.0]], "symbols": "In Ga Ga Ga N N N N In Ga Ga Ga N N N N In Ga Ga Ga N N N N In Ga Ga Ga N N N N In Ga Ga Ga N N N N In Ga Ga Ga N N N N In Ga Ga Ga N N N N In Ga Ga Ga N N N N In Ga Ga Ga N N N N In Ga Ga Ga N N N N In Ga Ga Ga N N N N In Ga Ga Ga N N N N In Ga Ga Ga N N N N In Ga Ga Ga N N N N F F F Ca Sn F F F F F F Ca Sn F F F F F F Ca Sn F F F F F F Ca Sn F F F F F F Ca Sn F F F F F F Ca Sn F F F F F F Ca Sn F F F F F F Ca Sn F F F F F F Ca Sn F F F F F F Ca Sn F F F", "substrate_atoms": 112, "positions_from_the_learned_potential_A": [[2.76, 5.26, 7.7], [1.18, 2.55, 8.0], [2.64, 10.59, 7.97], [1.16, 7.87, 8.05], [2.9, 3.23, 7.76], [0.99, 0.77, 7.55], [2.8, 8.75, 7.89], [0.87, 6.09, 7.71], [5.63, 0.02, 9.22], [3.83, 8.04, 9.36], [5.7, 5.36, 9.29], [3.82, 2.66, 9.34], [5.69, 8.57, 9.42], [3.92, 6.1, 9.25], [0.02, 3.35, 9.35], [3.65, 0.7, 9.37], [2.88, 5.35, 10.95], [0.97, 2.7, 11.02], [2.79, 0.01, 11.01], [0.98, 7.96, 11.03], [2.87, 3.22, 11.0], [1.02, 0.77, 10.93], [2.85, 8.67, 11.01], [0.86, 6.0, 10.97], [0.0, 0.0, 12.61], [3.82, 8.04, 12.61], [5.67, 5.35, 12.61], [3.78, 2.62, 12.61], [0.04, 8.54, 12.61], [3.91, 6.12, 12.61], [5.66, 3.35, 12.61], [3.67, 0.67, 12.61], [2.87, 5.33, 14.24], [0.95, 2.71, 14.24], [2.81, 0.02, 14.24], [0.97, 7.96, 14.24], [2.86, 3.21, 14.24], [1.05, 0.78, 14.24], [2.85, 8.68, 14.24], [0.86, 6.0, 14.24], [0.0, 0.0, 15.88], [3.82, 8.04, 15.88], [5.67, 5.35, 15.88], [3.78, 2.62, 15.88], [0.04, 8.54, 15.88], [3.91, 6.12, 15.88], [5.66, 3.35, 15.88], [3.67, 0.67, 15.88], [2.87, 5.33, 17.51], [0.95, 2.71, 17.51], [2.81, 0.02, 17.51], [0.97, 7.96, 17.51], [2.86, 3.21, 17.51], [1.05, 0.78, 17.51], [2.85, 8.68, 17.51], [0.86, 6.0, 17.51], [0.0, 0.0, 19.14], [3.82, 8.04, 19.14], [5.67, 5.35, 19.14], [3.78, 2.62, 19.14], [0.04, 8.54, 19.14], [3.91, 6.12, 19.14], [5.66, 3.35, 19.14], [3.67, 0.67, 19.14], [2.87, 5.33, 20.77], [0.95, 2.71, 20.77], [2.81, 0.02, 20.77], [0.97, 7.96, 20.77], [2.86, 3.21, 20.77], [1.05, 0.78, 20.77], [2.85, 8.68, 20.77], [0.86, 6.0, 20.77], [0.0, 0.0, 22.4], [3.82, 8.04, 22.4], [5.67, 5.35, 22.4], [3.78, 2.62, 22.4], [0.04, 8.54, 22.4], [3.91, 6.12, 22.4], [5.66, 3.35, 22.4], [3.67, 0.67, 22.4], [2.87, 5.33, 24.04], [0.95, 2.71, 24.04], [2.81, 0.02, 24.04], [0.97, 7.96, 24.04], [2.86, 3.21, 24.04], [1.05, 0.78, 24.04], [2.85, 8.68, 24.04], [0.86, 6.0, 24.04], [0.0, 0.01, 25.68], [3.82, 8.04, 25.64], [5.66, 5.35, 25.65], [3.79, 2.63, 25.64], [0.04, 8.55, 25.63], [3.89, 6.1, 25.72], [5.66, 3.34, 25.63], [3.66, 0.67, 25.69], [2.83, 5.34, 27.4], [0.96, 2.73, 27.28], [2.79, 0.02, 27.33], [0.97, 7.99, 27.29], [2.84, 3.22, 27.22], [1.04, 0.79, 27.34], [2.85, 8.68, 27.24], [0.84, 6.04, 27.26], [5.69, 10.63, 28.94], [3.92, 8.04, 28.76], [5.64, 5.3, 28.8], [3.9, 2.67, 28.75], [0.04, 8.56, 28.85], [3.89, 6.12, 29.1], [5.64, 3.41, 28.79], [3.66, 0.76, 28.97], [0.53, 8.99, 48.45], [2.44, 0.13, 47.34], [5.45, 0.87, 47.34], [3.64, 1.91, 46.68], [0.8, 9.9, 46.78], [1.83, 8.33, 46.13], [4.77, 9.11, 46.13], [1.02, 0.03, 44.98], [3.91, 1.21, 44.61], [0.25, 8.15, 43.42], [3.27, 8.97, 43.42], [1.4, 10.02, 42.83], [4.2, 2.02, 42.83], [5.15, 0.39, 42.25], [2.51, 1.19, 42.24], [4.54, 8.13, 41.04], [1.72, 9.24, 40.74], [3.68, 0.18, 39.55], [1.04, 0.98, 39.54], [4.85, 2.02, 38.95], [2.04, 10.02, 38.95], [2.99, 8.39, 38.37], [0.36, 9.19, 38.35], [2.31, 0.13, 37.16], [5.17, 1.24, 36.86], [1.53, 8.18, 35.67], [4.57, 8.97, 35.65], [2.69, 10.02, 35.07], [5.49, 2.02, 35.07], [0.78, 0.41, 34.48], [3.82, 1.16, 34.45], [0.18, 8.37, 33.43], [2.53, 9.85, 32.44], [4.7, 1.8, 31.13], [2.46, 1.77, 32.22], [0.86, 3.07, 31.28], [3.24, 0.4, 31.04], [4.95, 9.96, 31.26], [1.27, 0.68, 30.42], [2.8, 3.6, 30.03], [0.5, 3.66, 48.45], [2.47, 5.46, 47.34], [5.48, 6.2, 47.34], [3.66, 7.25, 46.68], [0.77, 4.57, 46.78], [1.81, 3.0, 46.13], [4.74, 3.77, 46.13], [1.04, 5.36, 44.98], [3.94, 6.54, 44.61], [0.22, 2.82, 43.42], [3.25, 3.64, 43.42], [1.37, 4.68, 42.83], [4.22, 7.35, 42.83], [5.17, 5.73, 42.25], [2.54, 6.52, 42.24], [4.52, 2.8, 41.04], [1.7, 3.91, 40.74], [3.71, 5.51, 39.55], [1.07, 6.31, 39.54], [4.87, 7.35, 38.95], [2.02, 4.68, 38.95], [2.97, 3.06, 38.37], [0.33, 3.85, 38.35], [2.34, 5.46, 37.16], [5.19, 6.57, 36.86], [1.5, 2.85, 35.67], [4.54, 3.64, 35.65], [2.67, 4.68, 35.07], [5.51, 7.35, 35.07], [0.8, 5.74, 34.48], [3.85, 6.51, 34.43], [0.1, 2.94, 33.37], [2.46, 4.5, 32.44], [4.69, 7.08, 31.47], [2.3, 6.97, 32.14], [0.82, 8.31, 31.29], [3.32, 5.67, 31.06], [4.91, 4.56, 31.41], [1.25, 5.8, 30.15], [2.8, 8.91, 30.06]], "relaxed_positions_A": [[2.76, 5.26, 7.7], [1.18, 2.55, 8.0], [2.64, 10.59, 7.97], [1.16, 7.87, 8.05], [2.9, 3.23, 7.76], [0.99, 0.77, 7.55], [2.8, 8.75, 7.89], [0.87, 6.09, 7.71], [5.63, 0.02, 9.22], [3.83, 8.04, 9.36], [5.7, 5.36, 9.29], [3.82, 2.66, 9.34], [5.69, 8.57, 9.42], [3.92, 6.1, 9.25], [0.02, 3.35, 9.35], [3.65, 0.7, 9.37], [2.88, 5.35, 10.95], [0.97, 2.7, 11.02], [2.79, 0.01, 11.01], [0.98, 7.96, 11.03], [2.87, 3.22, 11.0], [1.02, 0.77, 10.93], [2.85, 8.67, 11.01], [0.86, 6.0, 10.97], [0.0, 0.0, 12.61], [3.82, 8.04, 12.61], [5.67, 5.35, 12.61], [3.78, 2.62, 12.61], [0.04, 8.54, 12.61], [3.91, 6.12, 12.61], [5.66, 3.35, 12.61], [3.67, 0.67, 12.61], [2.87, 5.33, 14.24], [0.95, 2.71, 14.24], [2.81, 0.02, 14.24], [0.97, 7.96, 14.24], [2.86, 3.21, 14.24], [1.05, 0.78, 14.24], [2.85, 8.68, 14.24], [0.86, 6.0, 14.24], [0.0, 0.0, 15.88], [3.82, 8.04, 15.88], [5.67, 5.35, 15.88], [3.78, 2.62, 15.88], [0.04, 8.54, 15.88], [3.91, 6.12, 15.88], [5.66, 3.35, 15.88], [3.67, 0.67, 15.88], [2.87, 5.33, 17.51], [0.95, 2.71, 17.51], [2.81, 0.02, 17.51], [0.97, 7.96, 17.51], [2.86, 3.21, 17.51], [1.05, 0.78, 17.51], [2.85, 8.68, 17.51], [0.86, 6.0, 17.51], [0.0, 0.0, 19.14], [3.82, 8.04, 19.14], [5.67, 5.35, 19.14], [3.78, 2.62, 19.14], [0.04, 8.54, 19.14], [3.91, 6.12, 19.14], [5.66, 3.35, 19.14], [3.67, 0.67, 19.14], [2.87, 5.33, 20.77], [0.95, 2.71, 20.77], [2.81, 0.02, 20.77], [0.97, 7.96, 20.77], [2.86, 3.21, 20.77], [1.05, 0.78, 20.77], [2.85, 8.68, 20.77], [0.86, 6.0, 20.77], [0.0, 0.0, 22.4], [3.82, 8.04, 22.4], [5.67, 5.35, 22.4], [3.78, 2.62, 22.4], [0.04, 8.54, 22.4], [3.91, 6.12, 22.4], [5.66, 3.35, 22.4], [3.67, 0.67, 22.4], [2.87, 5.33, 24.04], [0.95, 2.71, 24.04], [2.81, 0.02, 24.04], [0.97, 7.96, 24.04], [2.86, 3.21, 24.04], [1.05, 0.78, 24.04], [2.85, 8.68, 24.04], [0.86, 6.0, 24.04], [0.0, 0.01, 25.68], [3.82, 8.04, 25.64], [5.66, 5.35, 25.65], [3.79, 2.63, 25.63], [0.04, 8.55, 25.63], [3.89, 6.1, 25.73], [5.66, 3.34, 25.63], [3.66, 0.67, 25.7], [2.83, 5.34, 27.4], [0.96, 2.72, 27.28], [2.79, 0.02, 27.34], [0.96, 7.98, 27.28], [2.84, 3.23, 27.22], [1.04, 0.79, 27.35], [2.85, 8.68, 27.25], [0.84, 6.03, 27.26], [5.68, 10.63, 28.94], [3.92, 8.03, 28.76], [5.63, 5.29, 28.8], [3.9, 2.67, 28.74], [0.04, 8.55, 28.85], [3.89, 6.11, 29.11], [5.64, 3.39, 28.79], [3.66, 0.76, 28.98], [0.52, 9.0, 48.39], [2.44, 0.14, 47.28], [5.45, 0.88, 47.28], [3.63, 1.92, 46.62], [0.8, 9.91, 46.72], [1.83, 8.34, 46.07], [4.77, 9.12, 46.07], [1.02, 0.04, 44.92], [3.91, 1.21, 44.55], [0.25, 8.16, 43.36], [3.27, 8.98, 43.35], [1.4, 10.02, 42.77], [4.2, 2.03, 42.77], [5.15, 0.4, 42.19], [2.51, 1.2, 42.17], [4.54, 8.14, 40.98], [1.72, 9.25, 40.68], [3.68, 0.19, 39.49], [1.04, 0.98, 39.47], [4.84, 2.02, 38.89], [2.04, 10.03, 38.89], [2.99, 8.4, 38.3], [0.35, 9.2, 38.29], [2.31, 0.14, 37.1], [5.17, 1.25, 36.8], [1.52, 8.19, 35.6], [4.56, 8.98, 35.59], [2.69, 10.02, 35.0], [5.49, 2.03, 35.0], [0.77, 0.42, 34.45], [3.82, 1.17, 34.41], [0.19, 8.4, 33.39], [2.57, 9.87, 32.48], [4.72, 1.77, 31.19], [2.45, 1.78, 32.2], [0.85, 3.06, 31.24], [3.25, 0.39, 31.04], [4.94, 9.93, 31.27], [1.28, 0.61, 30.44], [2.82, 3.6, 30.05], [0.5, 3.67, 48.39], [2.47, 5.47, 47.28], [5.47, 6.21, 47.28], [3.66, 7.25, 46.62], [0.77, 4.58, 46.72], [1.8, 3.01, 46.07], [4.74, 3.78, 46.07], [1.04, 5.37, 44.92], [3.94, 6.55, 44.55], [0.22, 2.83, 43.36], [3.25, 3.64, 43.35], [1.37, 4.69, 42.77], [4.22, 7.36, 42.77], [5.17, 5.73, 42.19], [2.53, 6.53, 42.17], [4.52, 2.81, 40.98], [1.7, 3.92, 40.68], [3.7, 5.52, 39.49], [1.07, 6.32, 39.47], [4.87, 7.36, 38.89], [2.02, 4.69, 38.89], [2.97, 3.07, 38.3], [0.33, 3.86, 38.29], [2.33, 5.47, 37.1], [5.19, 6.58, 36.8], [1.5, 2.86, 35.6], [4.54, 3.65, 35.59], [2.66, 4.69, 35.0], [5.51, 7.36, 35.0], [0.79, 5.75, 34.44], [3.84, 6.52, 34.4], [0.12, 2.97, 33.34], [2.46, 4.51, 32.47], [4.7, 7.05, 31.51], [2.3, 6.98, 32.13], [0.81, 8.3, 31.25], [3.31, 5.66, 31.06], [4.89, 4.54, 31.43], [1.26, 5.78, 30.16], [2.81, 8.92, 30.08]], "largest_force_eV_per_A": 0.06}, "notes_on_the_results": {"warnings": ["CaSnF₆'s bare levels, and so the dipole, are those of its partly filled plane, and may be far from a real surface's. So may the line-up, where the crystals hardly bond.", "The joined cell has rearranged, moving an atom of F in CaSnF₆ by 3.6 Å, and another search could end elsewhere.", "The crystals have begun to react or mix, and the values include that. These atoms have lost at least half of their shortest bonds to their own crystal, and are bonded to the other: 1 F of CaSnF₆ (from Ca to In) and 1 F of CaSnF₆ (from Ca to Ga).", "Alone, the slab of CaSnF₆ has rearranged, moving an atom of F by 1.6 Å. Its bare levels are that slab's, and the work is measured against it."]}, "run_times": ["structure search with the learned potential PET-MAD and D3 (192 atoms): 985 s on 16 vCPUs (AMD EPYC).", "r²SCAN+rVV10 potentials and edges of a bulk crystal in our DFT code, 2 runs (8 atoms): 6 to 13 s each on 16 vCPUs (AMD EPYC).", "HSE06 band edges of a bulk crystal in our DFT code, 2 runs (8 atoms): 7 to 9 s each on 16 vCPUs (AMD EPYC, Intel Xeon).", "r²SCAN+rVV10 relaxation of a slab in our DFT code, 3 runs (80 to 192 atoms): 149 to 790 s each on 16 vCPUs (AMD EPYC, Intel Xeon).", "r²SCAN+rVV10 single point of a slab in our DFT code, 3 runs (80 to 192 atoms): 67 to 191 s each on 16 vCPUs (AMD EPYC, Intel Xeon)."]}